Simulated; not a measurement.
{"formula": "Hf4MnPd3", "space_group": "P4/mmm", "property": "magnetic ground state among collinear orders", "method": {"name": "r²SCAN", "program": "dft", "known_error": "On metals of V to Ni other than oxides and halides in our tests, it told rightly whether a magnet has a net moment or is an antiferromagnet in 82 of 96, made strong magnets' net moments 14% too large on average, and gave moments to 13 of 22 that have no magnetic order. Its competing phases and elements may have used any of our builds. Put on one zero, their energies agreed within 0.13 meV per atom in nine of ten, but about one magnetic run in fifty ended in another state."}, "notes": ["The values leave out spin–orbit coupling."], "values": {"magnetic_order": "none", "kind_of_order_is_decided_in_this_method": true, "net_moment_μB_per_formula_unit": 0.0}, "structure": {"cell": {"a": 3.213, "c": 13.494}, "sites": [["Hf", "2g", 0, 0, 0.1122], ["Hf", "2g", 0, 0, 0.3709], ["Mn", "1c", 0.5, 0.5, 0], ["Pd", "1d", 0.5, 0.5, 0.5], ["Pd", "2h", 0.5, 0.5, 0.2408]], "relaxed_in": "r²SCAN", "starting_structure": "a guess, made by putting other elements into a known structure and scaling its cell"}, "ground_state": {"method": "r²SCAN", "program": "dft", "energy_above_hull_meV_per_atom": 73}, "notes_on_the_results": {"notes": ["This is the lowest state found from 15 collinear starts. With the two compared states relaxed and with the full k-points, this state lies 100 meV per Mn below parallel spins. Of the final runs with clear moments, the lowest is antiferromagnetic, with moments of up to 3.2 μB, and lies 97 meV per Mn above the ground state."]}}